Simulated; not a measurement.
{"material": "R-3m NaLuS₂(0001) on Cmc2₁ K₂Se₃(110)", "family": "junctions of semiconductors and insulators", "design": {"substrate": "K2Se3", "film": "NaLuS2", "fit": 1}, "method": "One abrupt interface between two stoichiometric slabs in vacuum, at 0 K, with the film strained to the substrate. Indices are on the axes of each space group's standard setting. Each crystal was relaxed beforehand in r²SCAN+rVV10 in VASP. The learned potential PET-MAD ranked its faces and endings, and with D3 chose the arrangement, and but for magnetic metals and some other magnets set the film's thinning and inner displacements and each slab's far face, which DFT holds as they are. r²SCAN+rVV10 in our DFT code (PAW, 480 eV, dipole correction) relaxed up to 6 Å on each side of the interface, and the same atoms of each slab alone, for up to three pairs of endings. The values are those of the pair with the highest work of separation less the cost of its two cuts, which is the potential's less what the bare slabs gain in DFT. Band edges are those of the unstrained bulk crystals in HSE06, plus any spin–orbit shift from r²SCAN in VASP, lined up by the atoms' potentials in each slab's middle, and followed to the interface along any field there.", "check_against_measurements": {"summary": "The valence offsets were compared with published measurements on 103 pairs, whatever face was measured, and the conduction offsets on 40, many of them derived from measured gaps. They were 0.91 and 0.93 eV off (root mean square). Half of the valence offsets were within 0.38 eV, but 19 missed by over 1 eV, and the worst by 3.9 eV. Sorted afterwards, those with a face that is said to be made neutral by a partly filled plane, or with a warning of a field, did no better than predicting no change, and those with a gap of over 6 eV were about 1.2 eV off. The work and the dipole are unchecked. About a fifth of the library was added after this comparison: most of its magnets, ordered alloys and semimetals, every crystal of over 24 atoms, and those with Pr, Nd or a noble gas.", "properties": {"valence offset": {"bar": "missed, with a mean error in a change of 0.92 eV, against a bar of 0.35 and 1.76 for predicting no change", "least_change_taken_as_resolved": "0.95 eV"}, "conduction offset": {"bar": "missed, with a mean error in a change of 0.70 eV, against a bar of 0.35 and 1.42 for predicting no change", "least_change_taken_as_resolved": "0.95 eV"}}}, "known_limit": "Where our DFT code holds a lanthanide's 4f shell in the core, it uses pslibrary's PAW files with an added f projector. That projector was set by agreement with VASP, so a repeat in VASP isn't wholly independent.", "warnings": ["The 4f electrons of Lu are held in the core, as for a trivalent atom, by pslibrary's PAW files with an added f projector that was set by agreement with VASP.", "Nothing tests how far the two crystals would react in time, or whether this interface could be grown. Other faces, endings or oxygen contents can give very different values."], "caution": "Some of these results are doubtful; see the notes after them.", "substrate": {"formula": "K2Se3", "space_group": "Cmc2_1", "lattice_lengths_A": [7.626, 10.361, 7.578], "face": "(110)", "cells_in_the_ending": 1, "outer_planes_before_relaxing": "KSe, Se at 1.3 Å, KSe at 2.0 Å", "on_the_relaxed_bare_face": "each element's outermost atom lies at a depth of 0.0 Å for Se and 0.2 Å for K", "hse06_gap_eV": 1.48, "r2scan_rvv10_gap_without_spin_orbit_coupling_eV": 0.92, "spin_orbit_coupling_included": true, "bare_ionisation_energy_eV": 4.68, "bare_electron_affinity_eV": 3.2}, "film": {"formula": "NaLuS2", "space_group": "R-3m", "lattice_lengths_A": [3.865, 3.865, 19.616], "face": "(0001)", "cells_in_the_ending": 2, "outer_planes_before_relaxing": "Na, S₂ at 1.8 Å", "on_the_relaxed_bare_face": "each element's outermost atom lies at a depth of 0.0 Å for Na, 1.4 Å for S and 3.0 Å for Lu", "note": "The lattice lengths are the unstrained crystal's, and the bare levels the strained film's.", "hse06_gap_eV": 3.25, "r2scan_rvv10_gap_without_spin_orbit_coupling_eV": 2.73, "spin_orbit_coupling_included": true, "bare_ionisation_energy_eV": 3.06, "bare_electron_affinity_eV": -0.19}, "fit": "4 cells of NaLuS₂(0001) on 1 of K₂Se₃(110), with [1-100] along [1-10], in 48.7 Å² and 88 atoms; the film is strained by −2.0% and −3.9% in the plane and +2.2% along its normal", "values": {"valence_offset_eV": 0.44, "conduction_offset_eV": 2.21, "work_of_separation_J_per_m2": 0.56, "shortest_distance_across_A": 2.8, "interface_dipole_eV": -1.19, "alignment": "staggered (type II), with the lower conduction edge in K₂Se₃ and the higher valence edge in NaLuS₂"}, "standard_errors": {}, "definitions": {"valence_offset_eV": "The film's valence edge less the substrate's.", "conduction_offset_eV": "The film's conduction edge less the substrate's.", "work_of_separation_J_per_m2": "The energy to part the interface into two relaxed slabs, with the film still strained.", "shortest_distance_across_A": "The shortest distance between an atom of the substrate and one of the film.", "interface_dipole_eV": "How far joining raises the film's levels against the substrate's, from where a common vacuum level puts them."}, "search": ["the learned potential PET-MAD, with D3's dispersion, relaxed 32 placings, and has a work of separation of 0.65 J/m² for this one", "K₂Se₃ ends, before relaxing and in one cell of its face, in KSe, Se at 1.3 Å, KSe at 2.0 Å", "NaLuS₂(0001) is made neutral by a partly filled outer plane, and ends, before relaxing and in 2 cells of its face, in Na, S₂ at 1.8 Å"], "other_endings": [], "bonding": "shortest distance across 2.80 Å (Na–Se, the film's atom first); contacts within 1.17 times their covalent radii and 0.7 Å of both atoms' shortest: Na–Se 4.1 per nm² at 2.80–2.98 Å, S–K 6.2 per nm² at 3.05–3.23 Å, Na–K 2.1 per nm² at 3.63 Å", "structure": {"cell_A": [[6.432, 0.0, 0.0], [0.0, 7.578, 0.0], [0.0, 0.0, 60.48]], "symbols": "K Se Se K Se Se K Se Se K K Se Se K Se Se K Se Se K K Se Se K Se Se K Se Se K K Se Se K Se Se K Se Se K Na S S Lu Lu S S Na Na S S Lu Lu S S Na Na S S Lu Lu S S Na Na S S Lu Lu S S Na Na S S Lu Lu S S Na Na S S Lu Lu S S Na", "substrate_atoms": 40, "positions_from_the_learned_potential_A": [[5.59, 0.12, 8.16], [2.4, 0.72, 7.92], [1.26, 2.32, 9.23], [2.05, 5.76, 10.05], [5.32, 4.9, 10.01], [0.54, 1.14, 11.17], [3.79, 2.06, 11.19], [4.73, 6.29, 11.87], [3.18, 4.92, 13.09], [0.0, 3.77, 13.17], [1.39, 7.56, 14.19], [4.65, 1.13, 14.27], [3.11, 2.54, 15.46], [4.04, 5.9, 16.14], [0.87, 4.92, 16.22], [2.43, 1.13, 17.28], [5.7, 2.11, 17.36], [0.19, 6.33, 18.04], [5.09, 4.92, 19.23], [1.92, 3.77, 19.31], [3.3, 7.56, 20.33], [0.13, 1.13, 20.41], [5.03, 2.54, 21.6], [5.95, 5.9, 22.28], [2.78, 4.92, 22.37], [4.35, 1.13, 23.42], [1.18, 2.11, 23.5], [2.1, 6.33, 24.18], [0.57, 4.92, 25.37], [3.83, 3.77, 25.45], [5.4, 0.07, 26.28], [2.12, 1.1, 26.69], [0.72, 2.41, 28.15], [1.59, 5.92, 28.44], [4.91, 5.17, 28.34], [0.56, 1.34, 30.3], [3.84, 1.92, 29.36], [4.19, 6.03, 30.42], [2.55, 4.37, 31.05], [5.64, 4.0, 32.42], [2.33, 2.28, 52.56], [0.17, 2.29, 51.12], [3.43, 4.18, 51.14], [4.48, 2.28, 49.59], [1.24, 4.18, 49.59], [2.32, 2.29, 48.07], [5.52, 4.18, 48.06], [3.38, 4.18, 46.27], [0.16, 2.29, 46.27], [1.24, 4.18, 44.45], [4.46, 2.28, 44.45], [5.52, 4.18, 42.93], [2.3, 2.28, 42.93], [3.37, 4.18, 41.4], [0.15, 2.29, 41.4], [4.45, 2.29, 39.59], [1.23, 4.18, 39.59], [2.29, 2.28, 37.8], [5.51, 4.18, 37.81], [0.13, 2.28, 36.27], [3.37, 4.18, 36.26], [4.42, 2.28, 34.74], [1.19, 4.17, 34.77], [2.26, 2.27, 33.05], [2.33, 6.07, 52.56], [0.17, 6.07, 51.12], [3.43, 0.39, 51.14], [4.48, 6.07, 49.59], [1.24, 0.39, 49.59], [2.32, 6.07, 48.07], [5.52, 0.39, 48.06], [3.38, 0.39, 46.27], [0.16, 6.07, 46.27], [1.24, 0.39, 44.45], [4.46, 6.07, 44.45], [5.52, 0.39, 42.93], [2.3, 6.07, 42.93], [3.37, 0.39, 41.4], [0.15, 6.07, 41.4], [4.45, 6.07, 39.59], [1.23, 0.39, 39.59], [2.29, 6.07, 37.8], [5.51, 0.39, 37.81], [0.12, 6.08, 36.26], [3.36, 0.38, 36.25], [4.43, 6.06, 34.74], [1.18, 0.41, 34.74], [2.24, 6.14, 33.16]], "relaxed_positions_A": [[5.59, 0.12, 8.16], [2.4, 0.72, 7.92], [1.26, 2.32, 9.23], [2.05, 5.76, 10.05], [5.32, 4.9, 10.01], [0.54, 1.14, 11.17], [3.79, 2.06, 11.19], [4.73, 6.29, 11.87], [3.18, 4.92, 13.09], [0.0, 3.77, 13.17], [1.39, 7.56, 14.19], [4.65, 1.13, 14.27], [3.11, 2.54, 15.46], [4.04, 5.9, 16.14], [0.87, 4.92, 16.22], [2.43, 1.13, 17.28], [5.7, 2.11, 17.36], [0.19, 6.33, 18.04], [5.09, 4.92, 19.23], [1.92, 3.77, 19.31], [3.3, 7.56, 20.33], [0.13, 1.13, 20.41], [5.03, 2.54, 21.6], [5.95, 5.9, 22.28], [2.78, 4.92, 22.37], [4.35, 1.13, 23.42], [1.18, 2.11, 23.5], [2.1, 6.33, 24.18], [0.57, 4.92, 25.37], [3.83, 3.77, 25.45], [5.42, 0.08, 26.33], [2.16, 1.1, 26.64], [0.74, 2.44, 28.08], [1.55, 5.95, 28.45], [4.87, 5.12, 28.29], [0.54, 1.31, 30.17], [3.81, 1.92, 29.39], [4.19, 5.99, 30.37], [2.54, 4.38, 31.04], [5.6, 4.04, 32.52], [2.34, 2.27, 52.59], [0.18, 2.27, 51.15], [3.43, 4.17, 51.18], [4.49, 2.27, 49.63], [1.24, 4.17, 49.63], [2.33, 2.27, 48.11], [5.53, 4.17, 48.09], [3.38, 4.17, 46.3], [0.17, 2.27, 46.3], [1.25, 4.17, 44.49], [4.46, 2.27, 44.49], [5.53, 4.17, 42.96], [2.31, 2.27, 42.96], [3.38, 4.17, 41.44], [0.16, 2.27, 41.44], [4.46, 2.27, 39.62], [1.24, 4.17, 39.62], [2.3, 2.27, 37.8], [5.52, 4.17, 37.81], [0.13, 2.27, 36.3], [3.38, 4.17, 36.29], [4.43, 2.27, 34.76], [1.2, 4.16, 34.79], [2.27, 2.26, 33.12], [2.34, 6.06, 52.59], [0.18, 6.06, 51.15], [3.43, 0.38, 51.18], [4.49, 6.06, 49.63], [1.24, 0.38, 49.63], [2.33, 6.06, 48.11], [5.53, 0.38, 48.09], [3.38, 0.38, 46.3], [0.17, 6.06, 46.3], [1.25, 0.38, 44.49], [4.46, 6.06, 44.49], [5.53, 0.38, 42.96], [2.31, 6.06, 42.96], [3.38, 0.38, 41.44], [0.16, 6.06, 41.44], [4.46, 6.06, 39.62], [1.24, 0.38, 39.62], [2.3, 6.07, 37.79], [5.51, 0.38, 37.81], [0.13, 6.07, 36.29], [3.37, 0.38, 36.26], [4.44, 6.05, 34.76], [1.18, 0.4, 34.76], [2.25, 6.12, 33.22]], "largest_force_eV_per_A": 0.024}, "notes_on_the_results": {"warnings": ["NaLuS₂'s bare levels, and so the dipole, are those of its partly filled plane, and may be far from a real surface's. So may the line-up, where the crystals hardly bond."]}, "run_times": ["structure search with the learned potential PET-MAD and D3 (88 atoms): 146 s on 16 vCPUs (AMD EPYC).", "r²SCAN+rVV10 potentials and edges of a bulk crystal in our DFT code (10 atoms): 14 s on 16 vCPUs (AMD EPYC).", "HSE06 band edges of a bulk crystal in our DFT code (10 atoms): 18 s on 16 vCPUs (AMD EPYC).", "r²SCAN+rVV10 potentials and edges of a bulk crystal in our DFT code (4 atoms): 4 s on 16 vCPUs (AMD EPYC).", "HSE06 band edges of a bulk crystal in our DFT code (4 atoms): 17 s on 16 vCPUs (AMD EPYC).", "r²SCAN+rVV10 relaxation of a slab in our DFT code, 2 runs (48 to 88 atoms): 107 to 737 s each on 16 vCPUs (AMD EPYC).", "r²SCAN+rVV10 single point of a slab in our DFT code, 2 runs (48 to 88 atoms): 68 to 381 s each on 16 vCPUs (AMD EPYC).", "r²SCAN+rVV10 relaxation of a slab in our DFT code (40 atoms): 53 s on 16 vCPUs (AMD EPYC).", "r²SCAN+rVV10 single point of a slab in our DFT code (40 atoms): 35 s on 16 vCPUs (AMD EPYC)."]}